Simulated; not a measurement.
{"material": "amorphous Si₄₉Ta₄₁Y₁₀ oxide", "family": "silicate, aluminate and oxynitride glasses", "design": {"Al": 0, "Mg": 0, "Sr": 0, "La": 0, "Y": 10, "Sc": 0, "Ta": 41, "Ti": 0, "nitrogen": 0}, "nominal_atomic_percent": {"Si": 15.53, "Ta": 12.99, "Y": 3.17, "O": 68.3}, "method": "One small cell of this glass, which a learned potential quenched from the melt. r²SCAN in the DFT code relaxed the atoms without spin, in a cell whose volume the potential had set, and HSE06 was run on the result. A gap lies between a cell's highest filled and lowest empty levels at Γ, so tail and defect states count. The formation energy is from the elements' crystals and O₂ and N₂ molecules, with no correction. The quench is many orders of magnitude faster than any real melt's, and the glass has no hydrogen or pores, so a deposited film may be denser or lighter. This composition may crystallise or unmix when it is really melted.", "check_against_measurements": "None of these values has been checked against measurements.", "atoms_in_the_cell": {"O": 54, "Si": 13, "Ta": 10, "Y": 2}, "shows_crystalline_order": false, "formation_energy_ev_per_atom": -2.966, "r2scan_gap_ev": 4.092, "hse06_gap_ev": 5.239, "relaxation": {"converged": true, "steps": 11, "energy_change_ev": -0.253, "largest_force_left_ev_per_angstrom": 0.046}, "structure_from_the_learned_potential": {"cubic_cell_side_angstrom": 10.659, "positions_angstrom": {"O": [[9.307, 1.703, 7.97], [7.325, 3.4, 2.932], [5.15, 10.447, 10.024], [4.435, 3.932, 8.967], [9.529, 9.53, 5.48], [4.143, 8.951, 5.346], [4.921, 6.522, 3.746], [6.3, 1.524, 4.719], [2.115, 7.612, 3.972], [2.4, 4.544, 7.554], [7.299, 9.036, 9.89], [3.212, 1.48, 9.574], [3.951, 6.519, 9.628], [9.118, 6.342, 9.592], [3.402, 2.771, 3.117], [5.707, 9.094, 7.607], [0.528, 4.975, 0.218], [8.187, 5.684, 3.92], [10.122, 3.551, 5.037], [8.308, 4.405, 0.387], [7.749, 6.52, 6.342], [6.419, 5.606, 8.96], [8.618, 0.543, 10.286], [2.866, 5.114, 5.111], [1.315, 7.262, 9.561], [1.536, 5.017, 2.759], [1.281, 1.358, 3.151], [4.24, 5.159, 1.796], [8.05, 9.702, 1.806], [0.318, 10.382, 7.658], [6.946, 0.497, 8.241], [9.767, 8.7, 0.145], [3.999, 1.752, 6.859], [1.243, 2.306, 8.012], [6.649, 6.204, 1.704], [1.778, 2.881, 1.098], [9.137, 4.599, 7.599], [5.287, 3.98, 4.436], [9.077, 0.834, 3.651], [3.353, 0.721, 1.371], [2.435, 7.233, 6.54], [7.493, 2.87, 9.23], [6.994, 9.11, 4.527], [1.611, 9.559, 5.51], [9.758, 6.202, 1.896], [4.572, 5.905, 7.119], [10.497, 6.159, 4.946], [0.204, 1.156, 5.774], [10.047, 8.403, 3.253], [2.819, 9.499, 10.294], [7.585, 3.695, 5.572], [4.348, 7.732, 1.344], [10.162, 3.431, 2.321], [1.453, 7.385, 1.405]], "Si": [[0.82, 4.132, 1.544], [6.645, 3.055, 4.421], [0.228, 10.118, 6.035], [4.822, 5.487, 8.73], [2.976, 5.7, 6.618], [3.655, 0.236, 10.485], [2.65, 8.339, 5.336], [0.11, 1.355, 7.477], [6.223, 9.824, 8.953], [8.454, 9.659, 0.225], [5.103, 6.534, 2.12], [2.488, 1.852, 2.143], [8.094, 1.41, 8.989]], "Ta": [[8.591, 9.599, 3.686], [10.355, 2.176, 3.862], [10.506, 6.883, 0.039], [8.072, 4.741, 9.157], [3.142, 2.737, 8.139], [0.492, 6.836, 3.344], [2.834, 7.678, 0.058], [8.858, 5.155, 5.727], [3.758, 4.57, 3.558], [8.073, 5.02, 2.166]], "Y": [[5.349, 0.164, 6.04], [5.957, 7.454, 5.635]]}}, "structure_relaxed_by_dft": {"cubic_cell_side_angstrom": 10.659, "positions_angstrom": {"O": [[9.256, 1.678, 7.853], [7.271, 3.396, 2.89], [5.113, 10.433, 10.004], [4.406, 3.93, 9.0], [9.503, 9.561, 5.457], [4.122, 9.025, 5.331], [4.959, 6.593, 3.857], [6.24, 1.529, 4.724], [2.119, 7.603, 3.953], [2.352, 4.606, 7.609], [7.28, 9.049, 9.877], [3.166, 1.443, 9.544], [3.991, 6.527, 9.692], [9.17, 6.32, 9.516], [3.41, 2.729, 3.181], [5.689, 9.131, 7.583], [0.569, 4.965, 0.207], [8.339, 5.545, 3.896], [10.18, 3.527, 4.996], [8.372, 4.418, 0.375], [7.752, 6.462, 6.269], [6.422, 5.593, 8.963], [8.677, 0.509, 10.204], [2.884, 5.11, 5.167], [1.368, 7.244, 9.565], [1.512, 5.0, 2.772], [1.293, 1.333, 3.118], [4.238, 5.204, 1.906], [8.103, 9.727, 1.774], [0.306, 10.395, 7.631], [6.898, 0.531, 8.25], [9.759, 8.65, 0.105], [3.916, 1.876, 6.877], [1.181, 2.331, 7.975], [6.632, 6.253, 1.777], [1.858, 2.91, 1.104], [9.142, 4.54, 7.607], [5.292, 3.98, 4.451], [9.008, 0.86, 3.67], [3.398, 0.75, 1.373], [2.472, 7.268, 6.529], [7.543, 2.873, 9.233], [7.041, 9.04, 4.468], [1.591, 9.551, 5.492], [9.773, 6.201, 1.875], [4.56, 5.918, 7.168], [10.529, 6.167, 4.97], [0.208, 1.136, 5.719], [10.024, 8.372, 3.265], [2.78, 9.508, 10.361], [7.608, 3.662, 5.537], [4.325, 7.749, 1.413], [10.208, 3.338, 2.267], [1.463, 7.378, 1.398]], "Si": [[0.836, 4.117, 1.531], [6.646, 3.046, 4.391], [0.211, 10.107, 6.024], [4.814, 5.482, 8.774], [2.963, 5.728, 6.657], [3.638, 0.233, 10.491], [2.649, 8.351, 5.303], [0.084, 1.356, 7.412], [6.214, 9.836, 8.942], [8.478, 9.643, 0.184], [5.089, 6.587, 2.234], [2.506, 1.86, 2.152], [8.108, 1.402, 8.95]], "Ta": [[8.607, 9.595, 3.661], [10.351, 2.156, 3.827], [10.532, 6.85, 0.002], [8.088, 4.739, 9.169], [3.053, 2.792, 8.191], [0.484, 6.803, 3.352], [2.837, 7.682, 0.11], [8.893, 5.102, 5.739], [3.746, 4.531, 3.612], [8.034, 5.028, 2.149]], "Y": [[5.23, 0.258, 6.065], [5.954, 7.508, 5.717]]}}, "run_times": ["a learned potential's quench at 7 K/ps in LAMMPS, 4 melts to a run, 4 runs (397 to 404 atoms): 2,840 to 3,066 s each on 4 vCPUs (AMD EPYC, Intel Xeon).", "a learned potential's quench of 6 small cells in LAMMPS (79 atoms): 186 s on 4 vCPUs (AMD EPYC).", "r²SCAN relaxation, 6 runs (79 to 82 atoms): 39 to 123 s each on 16 vCPUs (AMD EPYC, Intel Xeon).", "r²SCAN single point, 6 runs (79 to 82 atoms): 6 to 15 s each on 16 vCPUs (AMD EPYC, Intel Xeon).", "HSE06 single point, 6 runs (79 to 82 atoms): 33 to 44 s each on 16 vCPUs (Intel Xeon)."]}